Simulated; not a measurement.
{"series": "Wet etching by F⁻, with 3 further water molecules: Si(CH₃)₂R–OSiH₃", "what_changes": "the group R on the centre", "about": "These values are gathered from the members' own records, and the series may have further members that aren't given here. A pair of members is compared in the methods that have both. The methods disagree on it if two put it in opposite orders, each by more than any stated margin, and it's otherwise too close to tell if one is within that margin. Signs are counted likewise. A percentage is null where the mean size is within the margin. Agreement between methods doesn't show that they're right.", "quantities": [{"quantity": "the free-energy barrier at 25 °C, in kJ/mol, as the largest rise from the separate reactants, their complex or an intermediate", "methods_and_checks": ["Each cluster is a free molecule, whose name gives the bond that breaks after a dash, or as atoms 1 and 2 of its SMILES, and one step's rate isn't a film's etch rate. The functionals' values are def2-TZVPD single points by PySCF 2.15.1, in SMD water unless another continuum is named, on B3LYP-D4's structures, which a learned potential proposed, and with B3LYP-D4's vibrations. Any CCSD(T) is Psi4 1.11's DLPNO, with MP2's correction to the basis limit and ωB97M-V's solvation. The separate reactants are the cluster alone, and the etchant with its waters, each at 1 mol/L but for water, which is pure. Every method's barrier is along the path whose top is the lowest found by ωB97M-V, though it may start from a minimum beside that path, and every method's highest free energy is on that same path, which needn't be the lowest by the other methods. These calculations missed their check against measurements. ωB97M-V's barriers are 13 kJ/mol (17%) off on average for molecules in water, and order 49 of 53 clearly different pairs rightly, but its differences are about as far off as the measured ones are large. Against films' etch rates it's 27 kJ/mol (30%) off for Si, Ge and their compounds, and 44 (54%) too low for metals' oxides. It orders only 24 of 35 clear pairs of films rightly, and wrongly makes nitride faster than silica in dilute HF, and Ge slower than Si in H₂O₂."], "members": [{"member": "SiH(CH₃)₂–OSiH₃", "note": "Associative.", "ωB97M-V": 69.9, "PBE0-D3(BJ)": 71.8, "r²SCAN-D4": 64.2, "LC-ωPBE-D3(BJ)": 78.6, "CCSD(T)": 73.9, "ωB97M-V in C-PCM": 68.9}, {"member": "Si(CH₃)₃–OSiH₃", "note": "Associative.", "ωB97M-V": 85.9, "PBE0-D3(BJ)": 95.9, "r²SCAN-D4": 87.7, "LC-ωPBE-D3(BJ)": 97.0, "CCSD(T)": 93.5, "ωB97M-V in C-PCM": 83.8}, {"member": "Si(C₂H₅)(CH₃)₂–OSiH₃", "note": "Associative.", "ωB97M-V": 88.9, "PBE0-D3(BJ)": 99.1, "r²SCAN-D4": 91.1, "LC-ωPBE-D3(BJ)": 99.8, "ωB97M-V in C-PCM": 88.3}, {"member": "Si(C(CH₃)₃)(CH₃)₂–OSiH₃", "note": "Associative.", "ωB97M-V": 106.1, "PBE0-D3(BJ)": 116.1, "r²SCAN-D4": 105.3, "LC-ωPBE-D3(BJ)": 121.7, "ωB97M-V in C-PCM": 104.3}, {"member": "Si(CH=CH₂)(CH₃)₂–OSiH₃", "note": "Associative.", "ωB97M-V": 82.8, "PBE0-D3(BJ)": 93.4, "r²SCAN-D4": 84.7, "LC-ωPBE-D3(BJ)": 93.2, "ωB97M-V in C-PCM": 83.6}, {"member": "Si(CH₂CH₂CF₃)(CH₃)₂–OSiH₃", "note": "Associative.", "ωB97M-V": 85.1, "PBE0-D3(BJ)": 96.3, "r²SCAN-D4": 87.4, "LC-ωPBE-D3(BJ)": 97.1, "ωB97M-V in C-PCM": 81.3}, {"member": "Si(CH₂Cl)(CH₃)₂–OSiH₃", "note": "Associative.", "ωB97M-V": 80.5, "PBE0-D3(BJ)": 89.4, "r²SCAN-D4": 80.4, "LC-ωPBE-D3(BJ)": 93.8, "ωB97M-V in C-PCM": 79.0}], "agreement": {"margin": 4.0, "all methods": {"on_each_member's_sign": {"agree": 7, "disagree": 0}, "on_each_pair's_order": {"agree": 13, "disagree": 0, "too_close_to_tell": 8}}, "PBE0-D3(BJ) against ωB97M-V": {"on_each_member's_sign": {"agree": 7, "disagree": 0}, "on_each_pair's_order": {"agree": 15, "disagree": 0, "too_close_to_tell": 6}, "mean_difference": 8.97, "mean_absolute_difference_as_percent_of_the_mean_size": 10.5, "mean_absolute_difference_in_changes_between_members_as_percent_of_their_mean_size": 24.5}, "r²SCAN-D4 against ωB97M-V": {"on_each_member's_sign": {"agree": 7, "disagree": 0}, "on_each_pair's_order": {"agree": 15, "disagree": 0, "too_close_to_tell": 6}, "mean_difference": 0.229, "mean_absolute_difference_as_percent_of_the_mean_size": 2.5, "mean_absolute_difference_in_changes_between_members_as_percent_of_their_mean_size": 24.9}, "LC-ωPBE-D3(BJ) against ωB97M-V": {"on_each_member's_sign": {"agree": 7, "disagree": 0}, "on_each_pair's_order": {"agree": 13, "disagree": 0, "too_close_to_tell": 8}, "mean_difference": 11.7, "mean_absolute_difference_as_percent_of_the_mean_size": 13.7, "mean_absolute_difference_in_changes_between_members_as_percent_of_their_mean_size": 21.5}, "ωB97M-V in C-PCM against ωB97M-V": {"on_each_member's_sign": {"agree": 7, "disagree": 0}, "on_each_pair's_order": {"agree": 14, "disagree": 0, "too_close_to_tell": 7}, "mean_difference": -1.43, "mean_absolute_difference_as_percent_of_the_mean_size": 1.9, "mean_absolute_difference_in_changes_between_members_as_percent_of_their_mean_size": 13.7}, "CCSD(T) against ωB97M-V": {"on_each_member's_sign": {"agree": 2, "disagree": 0}, "on_each_pair's_order": {"agree": 1, "disagree": 0}, "mean_difference": 5.8, "mean_absolute_difference_as_percent_of_the_mean_size": 7.4, "mean_absolute_difference_in_changes_between_members_as_percent_of_their_mean_size": 22.5}}}, {"quantity": "the path's highest free energy above the separate reactants at 25 °C, in kJ/mol", "methods_and_checks": ["Each cluster is a free molecule, whose name gives the bond that breaks after a dash, or as atoms 1 and 2 of its SMILES, and one step's rate isn't a film's etch rate. The functionals' values are def2-TZVPD single points by PySCF 2.15.1, in SMD water unless another continuum is named, on B3LYP-D4's structures, which a learned potential proposed, and with B3LYP-D4's vibrations. Any CCSD(T) is Psi4 1.11's DLPNO, with MP2's correction to the basis limit and ωB97M-V's solvation. The separate reactants are the cluster alone, and the etchant with its waters, each at 1 mol/L but for water, which is pure. Every method's barrier is along the path whose top is the lowest found by ωB97M-V, though it may start from a minimum beside that path, and every method's highest free energy is on that same path, which needn't be the lowest by the other methods. These calculations missed their check against measurements. ωB97M-V's barriers are 13 kJ/mol (17%) off on average for molecules in water, and order 49 of 53 clearly different pairs rightly, but its differences are about as far off as the measured ones are large. Against films' etch rates it's 27 kJ/mol (30%) off for Si, Ge and their compounds, and 44 (54%) too low for metals' oxides. It orders only 24 of 35 clear pairs of films rightly, and wrongly makes nitride faster than silica in dilute HF, and Ge slower than Si in H₂O₂."], "members": [{"member": "SiH(CH₃)₂–OSiH₃", "ωB97M-V": 69.9, "PBE0-D3(BJ)": 71.8, "r²SCAN-D4": 64.2, "LC-ωPBE-D3(BJ)": 78.6, "CCSD(T)": 73.9, "ωB97M-V in C-PCM": 68.9}, {"member": "Si(CH₃)₃–OSiH₃", "ωB97M-V": 85.9, "PBE0-D3(BJ)": 95.9, "r²SCAN-D4": 87.7, "LC-ωPBE-D3(BJ)": 97.0, "CCSD(T)": 93.5, "ωB97M-V in C-PCM": 83.8}, {"member": "Si(C₂H₅)(CH₃)₂–OSiH₃", "ωB97M-V": 88.9, "PBE0-D3(BJ)": 99.1, "r²SCAN-D4": 91.1, "LC-ωPBE-D3(BJ)": 99.8, "ωB97M-V in C-PCM": 88.3}, {"member": "Si(C(CH₃)₃)(CH₃)₂–OSiH₃", "ωB97M-V": 106.1, "PBE0-D3(BJ)": 116.1, "r²SCAN-D4": 105.3, "LC-ωPBE-D3(BJ)": 121.7, "ωB97M-V in C-PCM": 104.3}, {"member": "Si(CH=CH₂)(CH₃)₂–OSiH₃", "ωB97M-V": 82.8, "PBE0-D3(BJ)": 93.4, "r²SCAN-D4": 84.7, "LC-ωPBE-D3(BJ)": 93.2, "ωB97M-V in C-PCM": 83.6}, {"member": "Si(CH₂CH₂CF₃)(CH₃)₂–OSiH₃", "ωB97M-V": 85.1, "PBE0-D3(BJ)": 96.3, "r²SCAN-D4": 87.4, "LC-ωPBE-D3(BJ)": 97.1, "ωB97M-V in C-PCM": 81.3}, {"member": "Si(CH₂Cl)(CH₃)₂–OSiH₃", "ωB97M-V": 80.5, "PBE0-D3(BJ)": 89.4, "r²SCAN-D4": 80.4, "LC-ωPBE-D3(BJ)": 93.8, "ωB97M-V in C-PCM": 79.0}], "agreement": {"margin": 4.0, "all methods": {"on_each_member's_sign": {"agree": 7, "disagree": 0}, "on_each_pair's_order": {"agree": 13, "disagree": 0, "too_close_to_tell": 8}}, "PBE0-D3(BJ) against ωB97M-V": {"on_each_member's_sign": {"agree": 7, "disagree": 0}, "on_each_pair's_order": {"agree": 15, "disagree": 0, "too_close_to_tell": 6}, "mean_difference": 8.97, "mean_absolute_difference_as_percent_of_the_mean_size": 10.5, "mean_absolute_difference_in_changes_between_members_as_percent_of_their_mean_size": 24.5}, "r²SCAN-D4 against ωB97M-V": {"on_each_member's_sign": {"agree": 7, "disagree": 0}, "on_each_pair's_order": {"agree": 15, "disagree": 0, "too_close_to_tell": 6}, "mean_difference": 0.229, "mean_absolute_difference_as_percent_of_the_mean_size": 2.5, "mean_absolute_difference_in_changes_between_members_as_percent_of_their_mean_size": 24.9}, "LC-ωPBE-D3(BJ) against ωB97M-V": {"on_each_member's_sign": {"agree": 7, "disagree": 0}, "on_each_pair's_order": {"agree": 13, "disagree": 0, "too_close_to_tell": 8}, "mean_difference": 11.7, "mean_absolute_difference_as_percent_of_the_mean_size": 13.7, "mean_absolute_difference_in_changes_between_members_as_percent_of_their_mean_size": 21.5}, "ωB97M-V in C-PCM against ωB97M-V": {"on_each_member's_sign": {"agree": 7, "disagree": 0}, "on_each_pair's_order": {"agree": 14, "disagree": 0, "too_close_to_tell": 7}, "mean_difference": -1.43, "mean_absolute_difference_as_percent_of_the_mean_size": 1.9, "mean_absolute_difference_in_changes_between_members_as_percent_of_their_mean_size": 13.7}, "CCSD(T) against ωB97M-V": {"on_each_member's_sign": {"agree": 2, "disagree": 0}, "on_each_pair's_order": {"agree": 1, "disagree": 0}, "mean_difference": 5.8, "mean_absolute_difference_as_percent_of_the_mean_size": 7.4, "mean_absolute_difference_in_changes_between_members_as_percent_of_their_mean_size": 22.5}}}]}